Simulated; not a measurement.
{"formula": "Fr2Se3", "space_group": "Cmc2_1", "property": "relaxed structure and formation energy", "method": {"name": "r²SCAN+rVV10", "program": "dft", "known_error": "On compounds with a large volume per atom in our tests, it missed measured formation enthalpies by 0.06 eV per atom and volumes by 1.7% on average."}, "notes": ["A learned potential took the relaxation's first steps, and DFT finished it. No distortion of lower symmetry was looked for, except any that an order of spins or orbitals brings, so the crystal may be unstable against one.", "The values with spin–orbit coupling rest on a further run, with no atom moved. All the others leave it out.", "The hull is built from a list of measured and predicted phases of these elements, in the same method. Most of those were relaxed by a learned potential and then loosely by DFT, which in a few left the potential's cell as it was.", "A label such as Fr1 counts that element's sites, in the structure's order.", "Nearly all the compounds of Fr from which the hull is built are copies of like elements' compounds, so a missing competing phase is likelier than usual.", "Francium has no stable isotope, so this crystal is radioactive."], "caution": "Some of these results are doubtful; see the notes after them.", "values": {"formation_energy_eV_per_atom": -0.955, "energy_above_hull_meV_per_atom": 0, "band_gap_eV": 1.0, "gap_is_direct": false, "least_direct_gap_eV": 1.11, "density_g_per_cm3": 5.85, "volume_Å3_per_atom": 38.76, "magnetic_order": "none", "formation_energy_with_spin_orbit_eV_per_atom": -0.959, "band_gap_with_spin_orbit_eV": 0.98, "least_direct_gap_with_spin_orbit_eV": 1.09, "dimensions_of_bonding": 3, "is_polar": true, "nearest_neighbours_Å": {"Se–Se": 2.38, "Fr–Se": 3.64}, "neighbours": {"Fr1": "10 Se (7 at 3.65 to 3.79 and 3 at 4.50 to 4.55 Å) and 5 Fr (1 at 4.33, 2 at 4.48 and 2 at 4.61 Å)", "Fr2": "8 Se at 3.64 to 4.05 Å [3 more Se at 4.60 to 4.69 Å]", "Se1": "2 Se at 2.38 Å (104° apart) and 9 Fr at 3.64 to 4.69 Å", "Se2": "1 Se at 2.38 Å and 6 Fr at 3.64 to 3.79 Å"}, "lowest_mixture_of_other_formulas": [{"formula": "Fr2Se2", "space_group": "Pbam", "share_of_atoms": 0.533, "formation_energy_eV_per_atom": -1.098, "structure_is_by_analogy": true}, {"formula": "Fr2Se5", "space_group": "P2_12_12_1", "share_of_atoms": 0.467, "formation_energy_eV_per_atom": -0.707, "structure_is_by_analogy": true}], "energy_above_that_mixture_meV_per_atom": -40}, "structure": {"cell": {"a": 7.956, "b": 11.796, "c": 8.26}, "sites": [["Fr", "4a", 0, 0.0736, 0], ["Fr", "4a", 0, 0.4065, 0.2199], ["Se", "4a", 0, 0.2866, 0.6788], ["Se", "8b", 0.2363, 0.3302, 0.8447]], "relaxed_in": "r²SCAN+rVV10", "before_relaxation": {"source": "a guess, made by putting other elements into another crystal's structure, with its cell estimated from like compounds, by learned potentials and a fit to DFT's volumes", "space_group": "Cmc2_1", "cell": {"a": 8.178, "b": 11.793, "c": 8.493}, "sites": [["Fr", "4a", 0, 0.0788, 0], ["Fr", "4a", 0, 0.4019, 0.2237], ["Se", "4a", 0, 0.2905, 0.6834], ["Se", "8b", 0.2352, 0.335, 0.8462]]}}, "notes_on_the_results": {"notes": ["The formation energy is relative to bcc Fr (a calculated form, as the solid has never been made) and trigonal Se.", "Another structure of this formula, one built by analogy with a form of Rb₂Te₃, in space group Pnma, lies 16 meV per atom above the crystal.", "The relaxed crystal is itself among the listed phases, one built by analogy with a form of Cs₂Se₃.", "No moments survive from a start with parallel spins.", "The band gap is indirect, from a point near k = (0.58, 0, 0) to the zone-boundary point k = (0, 1, 0). The least direct gap lies at the zone-boundary point k = (0, 1, 0). Here k is in the reciprocal axes of the conventional cell.", "At its size, the gap in r²SCAN+rVV10 is typically 20 to 40% too narrow, by our tests, and can be under half the real one."]}, "run_times": {"relaxation_and_ground_state": ["The learned potential PET-MAD, first guess at the structure, which DFT may not use (10 atoms): 12 s on 4 vCPUs (AMD EPYC).", "r²SCAN+rVV10 single point, 2 runs (10 atoms): 72 s (16 k-points) and 2.3 min (36 k-points, spin-polarised) on 4 vCPUs (Intel Xeon).", "r²SCAN+rVV10 relaxation, 2 runs (10 atoms): 29 s (128 k-points, 2 steps) and 1.8 min (48 k-points, 10 steps) on 16 vCPUs (AMD EPYC).", "r²SCAN+rVV10 single point with band energies (10 atoms, 36 k-points, bands at 54 k-points): 19 s on 16 vCPUs (AMD EPYC).", "r²SCAN+rVV10 single point with band energies (10 atoms, 36 k-points, bands at 11 k-points): 58 s on 4 vCPUs (Intel Xeon).", "r²SCAN+rVV10+SOC single point with band energies (10 atoms, 16 k-points, bands at 12 k-points): 51 s on 16 vCPUs (AMD EPYC).", "Together these used 74 vCPU-minutes."]}}